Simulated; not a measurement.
{"material": "I4/mcm CuAl₂(211) on I-42d ZnSnSb₂(110)", "family": "metals on semiconductors and insulators", "design": {"substrate": "ZnSnSb2", "film": "CuAl2", "fit": 1}, "method": "One abrupt interface between two stoichiometric slabs in vacuum, at 0 K, with the film strained to the substrate. Indices are on the axes of each space group's standard setting. Each crystal was relaxed beforehand in r²SCAN+rVV10 in VASP. The learned potential PET-MAD ranked its faces and endings, and with D3 chose the arrangement, and but for magnetic metals and some other magnets set the film's thinning and inner displacements and each slab's far face, which DFT holds as they are. r²SCAN+rVV10 in our DFT code (PAW, 480 eV, dipole correction) relaxed up to 6 Å on each side of the interface, and the same atoms of each slab alone, for up to three pairs of endings. The values are those of the pair with the highest work of separation less the cost of its two cuts, which is the potential's less what the bare slabs gain in DFT. Band edges are those of the unstrained bulk crystals in HSE06, plus any spin–orbit shift from r²SCAN in VASP, lined up by the atoms' potentials in each slab's middle, and followed to the interface along any field there.", "check_against_measurements": {"summary": "The barriers were compared with published measurements on 249 pairs, whatever face was measured and with a pair's two barriers related by its measured gap, and were 0.45 eV off for electrons and 0.53 for holes (root mean square), with the largest misses on wide gaps. Their differences between two substrates under one metal beat predicting none, though for electrons only narrowly without the gaps of over 5 eV, but those between two metals on one substrate didn't: they were 0.44 eV off against 0.38, though 70% of those measured at 0.2 eV or more had the right sign. The works were compared with those of 62 pairs, mostly from liquid drops on ceramics or glass and then raised by 28% (the median by which the solid metals' calculated surface energies exceed their liquids' measured surface tensions), and were 0.76 J/m² too high on average, most of all on nitrides, SiC and diamond, and their differences were worse than predicting none (1.04 against 0.54 J/m²). The dipole is unchecked. Where two metals' barriers were calculated to differ by 0.65 eV or more, the measured difference was typically a third of that, so a ranking of metals is the calculation's, and may not hold in real contacts. The 25 electron barriers that were calculated at 0.6 eV or less, with 1.5 eV or more for holes, were 0.5 eV too low on average. About a fifth of the library was added after this comparison: most of its magnets, ordered alloys and semimetals, every crystal of over 24 atoms, and those with Pr, Nd or a noble gas. Eleven electron barriers with those metals, seven of them Cr's, were then 0.77 eV off, or 0.43 without Cr on BN, which was 2.2 eV too low. Three more were stopped unfinished.", "properties": {"electron barrier": {"bar": "missed, with an error in a change of substrate of 0.63 eV, against a bar of 0.40 and 1.31 for predicting no change", "least_change_taken_as_resolved": "0.65 eV"}, "hole barrier": {"bar": "missed, with an error in a change of substrate of 0.80 eV, against a bar of 0.40 and 1.71 for predicting no change", "least_change_taken_as_resolved": "0.8 eV"}}, "failed": {"a barrier's change between two metals on one substrate": "an error of 0.44 eV, against a bar of 0.40 and 0.38 for predicting no change", "work of separation": "an error in a change of 1.04 J/m², against a bar of 0.45 and 0.54 for predicting no change"}}, "known_limit": "Against measurements of liquid metals on crystals with a gap, this method's works of separation did worse than predicting no change. They are those of ideal, clean faces, and can be many times the measured ones, above all on diamond, SiC and nitrides. Our DFT code often warns that a k-mesh, which is shifted off Γ, lacks the crystal's symmetry. For 107 bulk crystals with that warning, the HSE06 gaps were within 0.1 eV of VASP's. Its effect on the slabs is untested.", "warnings": ["Nothing tests how far the two crystals would react in time, or whether this interface could be grown. Other faces, endings or oxygen contents can give very different values."], "caution": "Some of these results are doubtful; see the notes after them.", "substrate": {"formula": "ZnSnSb2", "space_group": "I-42d", "lattice_lengths_A": [6.287, 6.287, 12.616], "face": "(110)", "cells_in_the_ending": 1, "outer_planes_before_relaxing": "ZnSnSb₂, ZnSnSb₂ at 2.3 Å", "on_the_relaxed_bare_face": "each element's outermost atom lies at a depth of 0.0 Å for Sb, 0.8 Å for Sn and 0.8 Å for Zn", "hse06_gap_eV": 0.36, "r2scan_rvv10_gap_without_spin_orbit_coupling_eV": 0.23, "spin_orbit_coupling_included": true, "bare_ionisation_energy_eV": 4.6, "bare_electron_affinity_eV": 4.24}, "film": {"formula": "CuAl2", "space_group": "I4/mcm", "lattice_lengths_A": [5.99, 5.99, 4.791], "face": "(211)", "cells_in_the_ending": 1, "outer_planes_before_relaxing": "CuAl, Al₂ at 0.6 Å, CuAl at 1.1 Å, CuAl at 2.4 Å", "on_the_relaxed_bare_face": "each element's outermost atom lies at a depth of 0.0 Å for Cu and 0.4 Å for Al", "note": "The lattice lengths are the unstrained crystal's, and the bare levels the strained film's.", "bare_work_function_eV": 4.25}, "fit": "3 cells of CuAl₂(211) on 2 of ZnSnSb₂(110), with [01-1] along [1-11], in 112.2 Å² and 170 atoms; the film is strained by +1.1% and +0.6% in the plane and −0.7% along its normal", "values": {"electron_barrier_eV": 0.24, "hole_barrier_eV": 0.12, "work_of_separation_J_per_m2": 1.26, "shortest_distance_across_A": 2.39, "interface_dipole_eV": -0.23}, "standard_errors": {"electron_barrier_eV": 0.2, "hole_barrier_eV": 0.2, "interface_dipole_eV": 0.2}, "definitions": {"electron_barrier_eV": "The substrate's conduction edge less the Fermi level.", "hole_barrier_eV": "The Fermi level less the substrate's valence edge.", "work_of_separation_J_per_m2": "The energy to part the interface into two relaxed slabs, with the film still strained.", "shortest_distance_across_A": "The shortest distance between an atom of the substrate and one of the film.", "interface_dipole_eV": "How far joining raises the film's levels against the substrate's, from where a common vacuum level puts them.", "standard_errors": "Rough allowances for tied endings, a field in a slab, charge in r²SCAN's bands or a semimetal's gap on the k-mesh. They aren't statistical, and leave out the method's own error."}, "search": ["the learned potential PET-MAD, with D3's dispersion, relaxed 32 placings, and has a work of separation of 1.30 J/m² for this one", "ZnSnSb₂ ends, before relaxing and in one cell of its face, in ZnSnSb₂, ZnSnSb₂ at 2.3 Å", "CuAl₂ ends, before relaxing and in one cell of its face, in CuAl, Al₂ at 0.6 Å, CuAl at 1.1 Å, CuAl at 2.4 Å"], "other_endings": [], "bonding": "shortest distance across 2.39 Å (Cu–Zn, the film's atom first); contacts within 1.17 times their covalent radii and 0.7 Å of both atoms' shortest: Cu–Zn 1.8 per nm² at 2.39–2.61 Å, Cu–Sb 2.7 per nm² at 2.53–2.68 Å, Cu–Sn 0.9 per nm² at 2.59 Å, Al–Sb 5.3 per nm² at 2.70–2.97 Å, Al–Zn 1.8 per nm² at 2.71–2.72 Å, Al–Sn 2.7 per nm² at 2.84–3.00 Å", "structure": {"cell_A": [[7.717, 0.0, 0.0], [2.527, 14.536, 0.0], [0.0, 0.0, 46.08]], "symbols": "Sb Zn Sn Sb Sb Zn Sn Sb Sb Zn Sn Sb Sb Zn Sn Sb Sb Zn Sn Sb Sb Zn Sn Sb Sb Zn Sn Sb Sb Zn Sn Sb Sb Zn Sn Sb Sb Zn Sn Sb Sb Zn Sn Sb Sb Zn Sn Sb Sb Zn Sn Sb Sb Zn Sn Sb Sb Zn Sn Sb Sb Zn Sn Sb Sb Zn Sn Sb Sb Zn Sn Sb Sb Zn Sn Sb Sb Zn Sn Sb Cu Al Al Al Al Cu Cu Al Al Al Al Cu Cu Al Al Al Al Cu Cu Al Al Al Al Cu Cu Al Al Al Al Cu Cu Al Al Al Al Cu Cu Al Al Al Al Cu Cu Al Al Al Al Cu Cu Al Al Al Al Cu Cu Al Al Al Al Cu Cu Al Al Al Al Cu Cu Al Al Al Al Cu Cu Al Al Al Al Cu Cu Al Al Al Al Cu Cu Al Al Al Al Cu", "substrate_atoms": 80, "positions_from_the_learned_potential_A": [[3.66, 2.76, 6.89], [8.55, 7.48, 7.65], [6.1, 3.93, 7.64], [6.26, 6.55, 6.85], [2.65, 6.46, 9.24], [2.61, 14.47, 9.2], [2.55, 3.64, 9.33], [7.66, 2.57, 9.49], [6.33, 6.27, 11.43], [6.42, 3.63, 11.56], [3.86, 0.0, 11.56], [3.92, 2.82, 11.68], [7.78, 2.82, 13.67], [2.56, 3.63, 13.79], [0.0, 0.0, 13.79], [2.48, 6.26, 13.9], [3.78, 2.63, 15.89], [8.98, 7.27, 16.01], [6.42, 3.63, 16.01], [6.48, 6.46, 16.13], [2.62, 6.46, 18.11], [0.0, 0.0, 18.23], [2.56, 3.63, 18.23], [7.64, 2.63, 18.35], [6.34, 6.26, 20.34], [6.42, 3.63, 20.45], [3.86, 0.0, 20.45], [3.92, 2.82, 20.57], [7.76, 2.81, 22.53], [2.49, 3.68, 22.56], [10.24, 14.52, 22.72], [2.49, 6.27, 22.78], [3.79, 2.63, 24.53], [3.77, 0.04, 24.91], [6.41, 3.57, 24.86], [6.48, 6.41, 25.07], [2.41, 6.31, 26.96], [2.54, 14.14, 27.51], [2.77, 3.51, 26.98], [7.83, 2.45, 27.08], [8.79, 10.03, 6.89], [3.43, 0.21, 7.65], [3.5, 11.2, 7.64], [3.66, 13.82, 6.85], [7.77, 13.73, 9.24], [5.21, 7.2, 9.2], [7.67, 10.91, 9.33], [5.06, 9.84, 9.49], [3.74, 13.54, 11.43], [3.82, 10.9, 11.56], [1.26, 7.27, 11.56], [9.04, 10.09, 11.68], [5.18, 10.09, 13.67], [7.68, 10.9, 13.79], [5.12, 7.27, 13.79], [7.61, 13.53, 13.9], [8.9, 9.9, 15.89], [6.39, 14.54, 16.01], [3.82, 10.9, 16.01], [3.88, 13.72, 16.13], [7.74, 13.72, 18.11], [5.12, 7.27, 18.23], [7.68, 10.9, 18.23], [5.05, 9.9, 18.35], [3.75, 13.53, 20.34], [3.82, 10.9, 20.45], [8.98, 7.27, 20.45], [9.04, 10.09, 20.57], [5.23, 10.07, 22.49], [7.7, 10.92, 22.66], [5.14, 7.25, 22.69], [7.58, 13.52, 22.85], [8.98, 9.89, 24.71], [8.95, 7.3, 24.82], [3.86, 10.9, 24.79], [3.79, 13.69, 25.16], [4.73, 0.16, 27.44], [5.14, 7.33, 27.13], [8.27, 10.63, 27.36], [5.46, 10.05, 26.96], [3.21, 5.81, 39.23], [7.15, 4.04, 38.84], [5.47, 6.5, 38.64], [2.3, 3.44, 38.76], [8.69, 6.23, 38.47], [4.71, 4.16, 38.24], [7.04, 7.49, 36.99], [3.21, 5.63, 36.75], [0.86, 3.47, 36.43], [6.24, 5.11, 36.33], [3.85, 2.96, 36.09], [8.58, 5.99, 35.86], [2.35, 4.48, 34.68], [7.06, 7.5, 34.46], [4.7, 5.34, 34.18], [2.36, 6.96, 34.07], [7.73, 4.82, 33.75], [3.86, 2.95, 33.57], [6.23, 6.35, 32.35], [2.39, 4.47, 32.16], [8.54, 7.22, 31.88], [5.45, 3.97, 31.9], [3.87, 6.62, 31.5], [7.77, 4.86, 31.18], [1.6, 3.34, 30.05], [6.22, 6.37, 29.76], [4.01, 4.15, 29.62], [1.52, 5.9, 29.49], [6.81, 3.75, 29.21], [3.92, 6.6, 29.04], [4.06, 10.65, 39.23], [7.99, 8.88, 38.84], [6.31, 11.35, 38.64], [3.14, 8.29, 38.76], [9.54, 11.08, 38.47], [5.55, 9.0, 38.24], [7.88, 12.34, 36.99], [4.05, 10.47, 36.75], [1.7, 8.32, 36.43], [7.08, 9.96, 36.33], [4.7, 7.81, 36.09], [9.42, 10.83, 35.86], [3.19, 9.33, 34.68], [7.9, 12.35, 34.46], [5.54, 10.18, 34.18], [3.2, 11.8, 34.07], [8.55, 9.65, 33.8], [4.71, 7.82, 33.56], [7.02, 11.19, 32.44], [3.21, 9.37, 32.2], [9.37, 12.07, 31.86], [6.22, 8.84, 31.76], [4.6, 11.55, 31.46], [8.56, 9.7, 31.29], [2.4, 8.18, 30.16], [6.85, 11.05, 30.0], [4.7, 8.94, 29.52], [2.42, 10.61, 29.59], [7.81, 8.51, 29.18], [4.66, 11.38, 28.95], [2.37, 0.96, 39.23], [8.83, 13.73, 38.84], [4.63, 1.66, 38.64], [3.98, 13.13, 38.76], [7.85, 1.39, 38.47], [6.39, 13.85, 38.24], [6.2, 2.65, 36.99], [2.37, 0.78, 36.75], [2.54, 13.16, 36.43], [5.4, 0.27, 36.33], [5.54, 12.66, 36.09], [7.73, 1.14, 35.86], [4.04, 14.18, 34.68], [6.21, 2.66, 34.46], [3.85, 0.49, 34.18], [1.51, 2.11, 34.07], [9.41, 14.48, 33.75], [5.52, 12.69, 33.53], [5.38, 1.45, 32.41], [4.02, 14.2, 32.13], [7.71, 2.37, 31.83], [7.02, 13.68, 31.7], [3.07, 1.79, 31.42], [9.4, 14.5, 31.18], [3.14, 13.06, 29.8], [5.44, 1.61, 29.91], [5.58, 13.68, 29.4], [0.9, 0.99, 29.67], [8.44, 13.04, 29.22], [3.2, 1.78, 28.9]], "relaxed_positions_A": [[3.66, 2.76, 6.89], [8.55, 7.48, 7.65], [6.1, 3.93, 7.64], [6.26, 6.55, 6.85], [2.65, 6.46, 9.24], [2.61, 14.47, 9.2], [2.55, 3.64, 9.33], [7.66, 2.57, 9.49], [6.33, 6.27, 11.43], [6.42, 3.63, 11.56], [3.86, 0.0, 11.56], [3.92, 2.82, 11.68], [7.78, 2.82, 13.67], [2.56, 3.63, 13.79], [0.0, 0.0, 13.79], [2.48, 6.26, 13.9], [3.78, 2.63, 15.89], [8.98, 7.27, 16.01], [6.42, 3.63, 16.01], [6.48, 6.46, 16.13], [2.62, 6.46, 18.11], [0.0, 0.0, 18.23], [2.56, 3.63, 18.23], [7.64, 2.63, 18.35], [6.34, 6.26, 20.34], [6.42, 3.63, 20.45], [3.86, 0.0, 20.45], [3.92, 2.82, 20.57], [7.75, 2.81, 22.52], [2.48, 3.69, 22.54], [10.24, 14.53, 22.72], [2.47, 6.28, 22.78], [3.73, 2.6, 24.52], [3.77, 0.03, 24.88], [6.33, 3.57, 24.83], [6.45, 6.42, 25.09], [2.41, 6.28, 26.96], [2.64, 14.07, 27.5], [2.68, 3.46, 26.96], [7.72, 2.42, 27.05], [8.79, 10.03, 6.89], [3.43, 0.21, 7.65], [3.5, 11.2, 7.64], [3.66, 13.82, 6.85], [7.77, 13.73, 9.24], [5.21, 7.2, 9.2], [7.67, 10.91, 9.33], [5.06, 9.84, 9.49], [3.74, 13.54, 11.43], [3.82, 10.9, 11.56], [1.26, 7.27, 11.56], [9.04, 10.09, 11.68], [5.18, 10.09, 13.67], [7.68, 10.9, 13.79], [5.12, 7.27, 13.79], [7.61, 13.53, 13.9], [8.9, 9.9, 15.89], [6.39, 14.54, 16.01], [3.82, 10.9, 16.01], [3.88, 13.72, 16.13], [7.74, 13.72, 18.11], [5.12, 7.27, 18.23], [7.68, 10.9, 18.23], [5.05, 9.9, 18.35], [3.75, 13.53, 20.34], [3.82, 10.9, 20.45], [8.98, 7.27, 20.45], [9.04, 10.09, 20.57], [5.23, 10.06, 22.48], [7.7, 10.91, 22.66], [5.13, 7.25, 22.71], [7.59, 13.51, 22.84], [8.93, 9.9, 24.74], [8.92, 7.31, 24.82], [3.84, 10.86, 24.77], [3.81, 13.67, 25.13], [4.71, 0.21, 27.44], [5.13, 7.38, 27.16], [8.29, 10.57, 27.42], [5.45, 10.1, 26.97], [3.25, 5.78, 39.26], [7.19, 4.0, 38.86], [5.51, 6.47, 38.66], [2.34, 3.41, 38.78], [8.73, 6.2, 38.49], [4.74, 4.12, 38.27], [7.08, 7.46, 37.01], [3.25, 5.59, 36.77], [0.89, 3.44, 36.46], [6.28, 5.08, 36.35], [3.89, 2.93, 36.12], [8.61, 5.95, 35.89], [2.39, 4.45, 34.7], [7.09, 7.47, 34.49], [4.73, 5.31, 34.2], [2.39, 6.92, 34.1], [7.75, 4.77, 33.78], [3.9, 2.92, 33.62], [6.24, 6.33, 32.37], [2.42, 4.45, 32.21], [8.58, 7.22, 31.91], [5.46, 3.96, 31.9], [3.87, 6.61, 31.51], [7.79, 4.87, 31.22], [1.6, 3.35, 30.12], [6.2, 6.35, 29.79], [3.97, 4.2, 29.7], [1.5, 5.93, 29.51], [6.87, 3.7, 29.28], [3.89, 6.62, 29.05], [4.09, 10.62, 39.26], [8.03, 8.85, 38.86], [6.35, 11.32, 38.66], [3.18, 8.25, 38.78], [9.57, 11.04, 38.49], [5.59, 8.97, 38.27], [7.92, 12.3, 37.01], [4.09, 10.44, 36.77], [1.74, 8.28, 36.46], [7.12, 9.92, 36.35], [4.73, 7.78, 36.12], [9.46, 10.8, 35.89], [3.23, 9.3, 34.7], [7.94, 12.31, 34.49], [5.57, 10.15, 34.2], [3.24, 11.77, 34.1], [8.59, 9.61, 33.83], [4.75, 7.79, 33.58], [7.06, 11.16, 32.49], [3.23, 9.35, 32.24], [9.38, 12.07, 31.87], [6.27, 8.82, 31.79], [4.64, 11.54, 31.47], [8.61, 9.71, 31.33], [2.4, 8.19, 30.19], [6.94, 11.1, 30.04], [4.72, 8.96, 29.58], [2.43, 10.64, 29.6], [7.77, 8.5, 29.29], [4.7, 11.41, 29.01], [2.41, 0.93, 39.26], [8.87, 13.69, 38.86], [4.67, 1.63, 38.66], [4.02, 13.1, 38.78], [7.89, 1.35, 38.49], [6.43, 13.81, 38.27], [6.23, 2.61, 37.01], [2.41, 0.75, 36.77], [2.58, 13.13, 36.46], [5.44, 0.23, 36.35], [5.58, 12.62, 36.12], [7.77, 1.11, 35.89], [4.07, 14.14, 34.7], [6.25, 2.62, 34.49], [3.89, 0.46, 34.2], [1.55, 2.08, 34.1], [9.45, 14.45, 33.77], [5.56, 12.67, 33.55], [5.4, 1.43, 32.46], [4.06, 14.2, 32.14], [7.72, 2.37, 31.88], [7.04, 13.67, 31.73], [3.09, 1.79, 31.45], [9.43, 14.52, 31.21], [3.17, 13.09, 29.85], [5.43, 1.58, 29.97], [5.58, 13.77, 29.45], [0.87, 1.02, 29.64], [8.49, 13.14, 29.23], [3.21, 1.86, 28.93]], "largest_force_eV_per_A": 0.033}, "notes_on_the_results": {"warnings": ["r²SCAN all but closes ZnSnSb₂'s gap, so its edges are less sure.", "The Fermi level has reached r²SCAN's own conduction band, whose carriers hold it back, so the barriers are less sure. The edges are read just behind the relaxed atoms.", "The joined cell has rearranged, moving an atom of Sb in ZnSnSb₂ by 1.2 Å, and another search could end elsewhere."]}, "run_times": ["structure search with the learned potential PET-MAD and D3 (170 atoms): 431 s on 16 vCPUs (AMD EPYC).", "r²SCAN+rVV10 potentials and edges of a bulk crystal in our DFT code (8 atoms): 10 s on 16 vCPUs (AMD EPYC).", "HSE06 band edges of a bulk crystal in our DFT code (8 atoms): 34 s on 16 vCPUs (Intel Xeon).", "r²SCAN+rVV10 relaxation of a slab in our DFT code, 3 runs (80 to 170 atoms): 82 to 458 s each on 16 vCPUs (AMD EPYC).", "r²SCAN+rVV10 single point of a slab in our DFT code, 3 runs (80 to 170 atoms): 43 to 409 s each on 16 vCPUs (AMD EPYC)."]}